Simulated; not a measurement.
{"material": "Pna2₁ ZnCl₂(110) on P-3m1 MgAl₂C₂(0001)", "family": "junctions of semiconductors and insulators", "design": {"substrate": "MgAl2C2", "film": "ZnCl2", "fit": 1}, "method": "One abrupt interface between two stoichiometric slabs in vacuum, at 0 K, with the film strained to the substrate. Indices are on the axes of each space group's standard setting. Each crystal was relaxed beforehand in r²SCAN+rVV10 in VASP. The learned potential PET-MAD ranked its faces and endings, and with D3 chose the arrangement, and but for magnetic metals and some other magnets set the film's thinning and inner displacements and each slab's far face, which DFT holds as they are. r²SCAN+rVV10 in our DFT code (PAW, 480 eV, dipole correction) relaxed up to 6 Å on each side of the interface, and the same atoms of each slab alone, for up to three pairs of endings. The values are those of the pair with the highest work of separation less the cost of its two cuts, which is the potential's less what the bare slabs gain in DFT. Band edges are those of the unstrained bulk crystals in HSE06, plus any spin–orbit shift from r²SCAN in VASP, lined up by the atoms' potentials in each slab's middle, and followed to the interface along any field there.", "check_against_measurements": {"summary": "The valence offsets were compared with published measurements on 103 pairs, whatever face was measured, and the conduction offsets on 40, many of them derived from measured gaps. They were 0.91 and 0.93 eV off (root mean square). Half of the valence offsets were within 0.38 eV, but 19 missed by over 1 eV, and the worst by 3.9 eV. Sorted afterwards, those with a face that is said to be made neutral by a partly filled plane, or with a warning of a field, did no better than predicting no change, and those with a gap of over 6 eV were about 1.2 eV off. The work and the dipole are unchecked. About a fifth of the library was added after this comparison: most of its magnets, ordered alloys and semimetals, every crystal of over 24 atoms, and those with Pr, Nd or a noble gas.", "properties": {"valence offset": {"bar": "missed, with a mean error in a change of 0.92 eV, against a bar of 0.35 and 1.76 for predicting no change", "least_change_taken_as_resolved": "0.95 eV"}, "conduction offset": {"bar": "missed, with a mean error in a change of 0.70 eV, against a bar of 0.35 and 1.42 for predicting no change", "least_change_taken_as_resolved": "0.95 eV"}}}, "warnings": ["Nothing tests how far the two crystals would react in time, or whether this interface could be grown. Other faces, endings or oxygen contents can give very different values."], "substrate": {"formula": "MgAl2C2", "space_group": "P-3m1", "lattice_lengths_A": [3.366, 3.366, 5.76], "face": "(0001)", "cells_in_the_ending": 1, "outer_planes_before_relaxing": "Al, C at 0.5 Å, Mg at 2.0 Å", "on_the_relaxed_bare_face": "each element's outermost atom lies at a depth of 0.0 Å for Al, 0.4 Å for C and 2.0 Å for Mg", "hse06_gap_eV": 2.53, "r2scan_rvv10_gap_without_spin_orbit_coupling_eV": 2.13, "spin_orbit_coupling_included": false, "bare_ionisation_energy_eV": 4.26, "bare_electron_affinity_eV": 1.74}, "film": {"formula": "ZnCl2", "space_group": "Pna2_1", "lattice_lengths_A": [6.367, 7.531, 6.056], "face": "(110)", "cells_in_the_ending": 1, "outer_planes_before_relaxing": "Cl, Cl at 0.8 Å, ZnCl at 1.2 Å, ZnCl at 2.0 Å", "on_the_relaxed_bare_face": "each element's outermost atom lies at a depth of 0.0 Å for Cl and 1.8 Å for Zn", "note": "The lattice lengths are the unstrained crystal's, and the bare levels the strained film's.", "hse06_gap_eV": 5.57, "r2scan_rvv10_gap_without_spin_orbit_coupling_eV": 4.61, "spin_orbit_coupling_included": true, "bare_ionisation_energy_eV": 9.34, "bare_electron_affinity_eV": 3.78}, "fit": "1 cell of ZnCl₂(110) on 6 of MgAl₂C₂(0001), with [001] along [1-100], in 58.9 Å² and 168 atoms; the film is strained by +2.4% and −3.7% in the plane and +0.7% along its normal", "values": {"valence_offset_eV": -3.4, "conduction_offset_eV": -0.35, "work_of_separation_J_per_m2": 0.8, "shortest_distance_across_A": 1.99, "interface_dipole_eV": 1.69, "alignment": "staggered (type II), with the lower conduction edge in ZnCl₂ and the higher valence edge in MgAl₂C₂"}, "standard_errors": {}, "definitions": {"valence_offset_eV": "The film's valence edge less the substrate's.", "conduction_offset_eV": "The film's conduction edge less the substrate's.", "work_of_separation_J_per_m2": "The energy to part the interface into two relaxed slabs, with the film still strained.", "shortest_distance_across_A": "The shortest distance between an atom of the substrate and one of the film.", "interface_dipole_eV": "How far joining raises the film's levels against the substrate's, from where a common vacuum level puts them."}, "search": ["the learned potential PET-MAD, with D3's dispersion, relaxed 32 placings of 2 pairs of endings, and has a work of separation of 0.85 J/m² for this one", "MgAl₂C₂ ends, before relaxing and in one cell of its face, in Al, C at 0.5 Å, Mg at 2.0 Å", "ZnCl₂ ends, before relaxing and in one cell of its face, in Cl, Cl at 0.8 Å, ZnCl at 1.2 Å, ZnCl at 2.0 Å"], "other_endings": ["in the same DFT with ZnCl₂ ending in Cl, Cl at 1.2 Å, ZnCl at 1.7 Å, ZnCl at 2.4 Å, which ranks 0.56 J/m² behind: valence offset −5.14 eV, conduction offset −2.10 eV, dipole +0.36 eV and work of separation 0.25 J/m², with a bare ionisation energy of 9.76 eV for ZnCl₂ and Cl–Al nearest across (its joined cell's furthest atom, of Zn, moved 0.83 Å; less sure, for charge in r²SCAN's own bands)"], "bonding": "shortest distance across 1.99 Å (Zn–C, the film's atom first); contacts within 1.17 times their covalent radii and 0.7 Å of both atoms' shortest: Zn–C 1.7 per nm² at 1.99 Å, Cl–Al 3.4 per nm² at 2.32–2.54 Å", "structure": {"cell_A": [[0.0, 5.83, 0.0], [-10.099, 0.0, 0.0], [0.0, 0.0, 56.0]], "symbols": "Al C Mg C Al Al C Mg C Al Al C Mg C Al Al C Mg C Al Al C Mg C Al Al C Mg C Al Al C Mg C Al Al C Mg C Al Al C Mg C Al Al C Mg C Al Al C Mg C Al Al C Mg C Al Al C Mg C Al Al C Mg C Al Al C Mg C Al Al C Mg C Al Al C Mg C Al Al C Mg C Al Al C Mg C Al Al C Mg C Al Al C Mg C Al Al C Mg C Al Al C Mg C Al Al C Mg C Al Cl Cl Zn Cl Cl Zn Zn Cl Cl Zn Cl Cl Cl Cl Zn Cl Cl Zn Zn Cl Cl Zn Cl Cl Cl Cl Zn Cl Cl Zn Zn Cl Cl Zn Cl Cl Cl Cl Zn Cl Cl Zn Zn Cl Cl Zn Cl Cl", "substrate_atoms": 120, "positions_from_the_learned_potential_A": [[-5.05, 0.98, 6.95], [-6.73, 1.95, 7.38], [-6.73, 0.0, 8.97], [-5.05, 0.97, 10.53], [-6.73, 1.94, 10.99], [-5.05, 0.97, 12.72], [-6.73, 1.94, 13.18], [-6.73, 5.83, 14.74], [-5.05, 0.97, 16.29], [-6.73, 1.94, 16.75], [-5.05, 0.97, 18.48], [-6.73, 1.94, 18.94], [-6.73, 5.83, 20.5], [-5.05, 0.97, 22.05], [-6.73, 1.94, 22.51], [-5.05, 0.97, 24.25], [-6.73, 1.95, 24.67], [-6.71, 5.83, 26.28], [-5.06, 0.96, 27.73], [-6.72, 1.93, 28.26], [-6.73, 3.89, 6.95], [-8.42, 4.86, 7.38], [-8.41, 2.92, 8.97], [-6.73, 3.89, 10.53], [-8.42, 4.86, 10.99], [-6.73, 3.89, 12.72], [-8.42, 4.86, 13.18], [-8.42, 2.92, 14.74], [-6.73, 3.89, 16.29], [-8.42, 4.86, 16.75], [-6.73, 3.89, 18.48], [-8.42, 4.86, 18.94], [-8.42, 2.92, 20.5], [-6.73, 3.89, 22.05], [-8.42, 4.86, 22.51], [-6.74, 3.89, 24.25], [-8.42, 4.86, 24.69], [-8.42, 2.89, 26.28], [-6.73, 3.87, 27.82], [-8.39, 4.84, 28.26], [-1.68, 0.98, 6.95], [-3.37, 1.95, 7.38], [-3.37, 0.0, 8.97], [-1.68, 0.97, 10.53], [-3.37, 1.94, 10.99], [-1.68, 0.97, 12.72], [-3.37, 1.94, 13.18], [-3.37, 5.83, 14.74], [-1.68, 0.97, 16.29], [-3.37, 1.94, 16.75], [-1.68, 0.97, 18.48], [-3.37, 1.94, 18.94], [-3.37, 5.83, 20.5], [-1.68, 0.97, 22.05], [-3.37, 1.94, 22.51], [-1.68, 0.97, 24.28], [-3.36, 1.94, 24.7], [-3.48, 5.76, 26.28], [-1.71, 0.99, 28.34], [-3.45, 1.99, 28.22], [-3.37, 3.89, 6.95], [-5.05, 4.86, 7.38], [-5.05, 2.92, 8.97], [-3.37, 3.89, 10.53], [-5.05, 4.86, 10.99], [-3.37, 3.89, 12.72], [-5.05, 4.86, 13.18], [-5.05, 2.92, 14.74], [-3.37, 3.89, 16.29], [-5.05, 4.86, 16.75], [-3.37, 3.89, 18.48], [-5.05, 4.86, 18.94], [-5.05, 2.92, 20.5], [-3.37, 3.89, 22.05], [-5.05, 4.86, 22.51], [-3.37, 3.88, 24.25], [-5.05, 4.86, 24.68], [-5.07, 2.92, 26.25], [-3.35, 3.9, 27.73], [-5.05, 4.85, 28.34], [-8.42, 0.98, 6.95], [-0.0, 1.95, 7.38], [-10.1, 0.0, 8.97], [-8.41, 0.97, 10.53], [-0.0, 1.94, 10.99], [-8.42, 0.97, 12.72], [0.0, 1.94, 13.18], [0.0, 0.0, 14.74], [-8.42, 0.97, 16.29], [0.0, 1.94, 16.75], [-8.42, 0.97, 18.48], [0.0, 1.94, 18.94], [0.0, 0.0, 20.5], [-8.42, 0.97, 22.05], [0.0, 1.94, 22.51], [-8.41, 0.98, 24.24], [-0.0, 1.94, 24.73], [-9.99, 5.78, 26.27], [-8.41, 0.95, 27.8], [-10.0, 1.98, 28.42], [-0.0, 3.89, 6.95], [-1.68, 4.86, 7.38], [-1.68, 2.92, 8.97], [-10.1, 3.89, 10.53], [-1.68, 4.86, 10.99], [-10.1, 3.89, 12.72], [-1.68, 4.86, 13.18], [-1.68, 2.92, 14.74], [-10.1, 3.89, 16.29], [-1.68, 4.86, 16.75], [-10.1, 3.89, 18.48], [-1.68, 4.86, 18.94], [-1.68, 2.92, 20.5], [-10.1, 3.89, 22.05], [-1.68, 4.86, 22.51], [-10.09, 3.88, 24.24], [-1.68, 4.86, 24.72], [-1.66, 3.06, 26.28], [-10.09, 3.9, 27.81], [-1.69, 4.78, 28.42], [-7.03, 1.74, 49.05], [-2.37, 4.6, 48.18], [-0.63, 3.71, 47.23], [-0.23, 1.58, 47.62], [-5.97, 4.64, 47.06], [-6.08, 1.12, 47.24], [-3.94, 3.95, 46.57], [-3.92, 1.68, 46.61], [-9.29, 4.52, 45.78], [-9.32, 0.99, 45.64], [-7.24, 1.64, 45.25], [-2.92, 4.58, 44.62], [-0.7, 1.64, 44.05], [-6.33, 4.58, 43.27], [-4.21, 3.88, 42.88], [-4.24, 1.61, 42.81], [-9.88, 4.53, 42.09], [-9.98, 0.97, 42.04], [-7.75, 3.89, 41.64], [-7.85, 1.62, 41.58], [-3.39, 4.53, 40.87], [-3.41, 0.97, 40.8], [-1.28, 1.67, 40.41], [-7.01, 4.59, 39.61], [-4.82, 1.67, 39.17], [-0.45, 4.58, 38.38], [-8.42, 3.88, 37.99], [-8.45, 1.61, 37.91], [-3.99, 4.53, 37.2], [-4.09, 0.97, 37.14], [-1.86, 3.89, 36.74], [-1.96, 1.62, 36.69], [-7.6, 4.53, 35.97], [-7.62, 0.97, 35.9], [-5.49, 1.67, 35.51], [-1.14, 4.52, 34.62], [-8.98, 1.78, 34.27], [-4.62, 4.51, 33.82], [-2.56, 3.92, 32.98], [-2.94, 1.76, 32.3], [-8.17, 4.7, 32.14], [-8.25, 1.12, 32.28], [-6.02, 4.01, 32.15], [-6.33, 1.9, 31.33], [-1.46, 4.69, 31.03], [-1.93, 1.11, 30.35], [-9.79, 2.01, 30.85], [-4.73, 4.99, 30.58]], "relaxed_positions_A": [[-5.05, 0.98, 6.95], [-6.73, 1.95, 7.38], [-6.73, 0.0, 8.97], [-5.05, 0.97, 10.53], [-6.73, 1.94, 10.99], [-5.05, 0.97, 12.72], [-6.73, 1.94, 13.18], [-6.73, 5.83, 14.74], [-5.05, 0.97, 16.29], [-6.73, 1.94, 16.75], [-5.05, 0.97, 18.48], [-6.73, 1.94, 18.94], [-6.73, 5.83, 20.5], [-5.05, 0.97, 22.05], [-6.73, 1.94, 22.51], [-5.06, 0.98, 24.24], [-6.73, 1.95, 24.68], [-6.72, 5.82, 26.28], [-5.06, 0.96, 27.75], [-6.73, 1.93, 28.24], [-6.73, 3.89, 6.95], [-8.42, 4.86, 7.38], [-8.41, 2.92, 8.97], [-6.73, 3.89, 10.53], [-8.42, 4.86, 10.99], [-6.73, 3.89, 12.72], [-8.42, 4.86, 13.18], [-8.42, 2.92, 14.74], [-6.73, 3.89, 16.29], [-8.42, 4.86, 16.75], [-6.73, 3.89, 18.48], [-8.42, 4.86, 18.94], [-8.42, 2.92, 20.5], [-6.73, 3.89, 22.05], [-8.42, 4.86, 22.51], [-6.74, 3.89, 24.24], [-8.42, 4.86, 24.69], [-8.44, 2.89, 26.28], [-6.74, 3.87, 27.84], [-8.41, 4.84, 28.28], [-1.68, 0.98, 6.95], [-3.37, 1.95, 7.38], [-3.37, 0.0, 8.97], [-1.68, 0.97, 10.53], [-3.37, 1.94, 10.99], [-1.68, 0.97, 12.72], [-3.37, 1.94, 13.18], [-3.37, 5.83, 14.74], [-1.68, 0.97, 16.29], [-3.37, 1.94, 16.75], [-1.68, 0.97, 18.48], [-3.37, 1.94, 18.94], [-3.37, 5.83, 20.5], [-1.68, 0.97, 22.05], [-3.37, 1.94, 22.51], [-1.69, 0.97, 24.28], [-3.37, 1.94, 24.72], [-3.52, 5.75, 26.26], [-1.71, 1.0, 28.47], [-3.45, 1.99, 28.28], [-3.37, 3.89, 6.95], [-5.05, 4.86, 7.38], [-5.05, 2.92, 8.97], [-3.37, 3.89, 10.53], [-5.05, 4.86, 10.99], [-3.37, 3.89, 12.72], [-5.05, 4.86, 13.18], [-5.05, 2.92, 14.74], [-3.37, 3.89, 16.29], [-5.05, 4.86, 16.75], [-3.37, 3.89, 18.48], [-5.05, 4.86, 18.94], [-5.05, 2.92, 20.5], [-3.37, 3.89, 22.05], [-5.05, 4.86, 22.51], [-3.37, 3.88, 24.24], [-5.05, 4.86, 24.69], [-5.06, 2.91, 26.26], [-3.36, 3.9, 27.75], [-5.06, 4.85, 28.36], [-8.42, 0.98, 6.95], [-0.0, 1.95, 7.38], [-10.1, 0.0, 8.97], [-8.41, 0.97, 10.53], [-0.0, 1.94, 10.99], [-8.42, 0.97, 12.72], [0.0, 1.94, 13.18], [0.0, 0.0, 14.74], [-8.42, 0.97, 16.29], [0.0, 1.94, 16.75], [-8.42, 0.97, 18.48], [0.0, 1.94, 18.94], [0.0, 0.0, 20.5], [-8.42, 0.97, 22.05], [0.0, 1.94, 22.51], [-8.41, 0.98, 24.24], [-0.0, 1.94, 24.73], [-9.96, 5.78, 26.25], [-8.42, 0.95, 27.79], [-10.02, 1.98, 28.43], [-0.0, 3.89, 6.95], [-1.68, 4.86, 7.38], [-1.68, 2.92, 8.97], [-10.1, 3.89, 10.53], [-1.68, 4.86, 10.99], [-10.1, 3.89, 12.72], [-1.68, 4.86, 13.18], [-1.68, 2.92, 14.74], [-10.1, 3.89, 16.29], [-1.68, 4.86, 16.75], [-10.1, 3.89, 18.48], [-1.68, 4.86, 18.94], [-1.68, 2.92, 20.5], [-10.1, 3.89, 22.05], [-1.68, 4.86, 22.51], [-10.09, 3.88, 24.23], [-1.68, 4.86, 24.72], [-1.67, 3.08, 26.27], [-10.11, 3.9, 27.82], [-1.7, 4.8, 28.4], [-7.15, 1.72, 49.19], [-2.49, 4.58, 48.33], [-0.74, 3.69, 47.37], [-0.35, 1.55, 47.76], [-6.09, 4.61, 47.21], [-6.2, 1.1, 47.38], [-4.06, 3.92, 46.71], [-4.04, 1.66, 46.75], [-9.41, 4.49, 45.92], [-9.43, 0.96, 45.79], [-7.36, 1.62, 45.4], [-3.04, 4.55, 44.76], [-0.82, 1.61, 44.19], [-6.45, 4.56, 43.41], [-4.33, 3.86, 43.02], [-4.36, 1.59, 42.95], [-9.99, 4.5, 42.24], [-10.1, 0.94, 42.18], [-7.86, 3.86, 41.78], [-7.97, 1.59, 41.73], [-3.5, 4.5, 41.01], [-3.53, 0.94, 40.94], [-1.4, 1.64, 40.55], [-7.13, 4.56, 39.75], [-4.94, 1.65, 39.32], [-0.56, 4.56, 38.52], [-8.54, 3.86, 38.13], [-8.57, 1.59, 38.06], [-4.1, 4.5, 37.34], [-4.21, 0.94, 37.29], [-1.97, 3.86, 36.89], [-2.08, 1.59, 36.83], [-7.71, 4.5, 36.12], [-7.74, 0.94, 36.05], [-5.61, 1.64, 35.66], [-1.17, 4.5, 34.86], [-9.11, 1.72, 34.44], [-4.56, 4.55, 33.95], [-2.53, 3.94, 33.09], [-2.81, 1.76, 32.46], [-8.13, 4.71, 32.41], [-8.26, 1.13, 32.43], [-5.98, 4.06, 32.26], [-6.18, 1.83, 31.89], [-1.36, 4.74, 31.32], [-1.87, 1.09, 30.46], [-9.68, 2.05, 30.94], [-4.72, 4.96, 30.65]], "largest_force_eV_per_A": 0.075}, "run_times": ["structure search with the learned potential PET-MAD and D3 (168 atoms): 371 s on 16 vCPUs (AMD EPYC).", "r²SCAN+rVV10 potentials and edges of a bulk crystal in our DFT code, 2 runs (5 to 12 atoms): 4 to 7 s each on 16 vCPUs (AMD EPYC).", "HSE06 band edges of a bulk crystal in our DFT code, 2 runs (5 to 12 atoms): 6 to 11 s each on 16 vCPUs (AMD EPYC).", "r²SCAN+rVV10 relaxation of a slab in our DFT code, 5 runs (48 to 168 atoms): 49 to 2,331 s each on 16 vCPUs (Intel Xeon).", "r²SCAN+rVV10 single point of a slab in our DFT code, 5 runs (48 to 168 atoms): 25 to 317 s each on 16 vCPUs (Intel Xeon)."]}